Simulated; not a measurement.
{"material": "Pnnm In₄Se₃(100) on Pm-3m SrTiO₃(100)", "family": "junctions of semiconductors and insulators", "design": {"substrate": "SrTiO3", "film": "In4Se3", "fit": 1}, "method": "One abrupt interface between two stoichiometric slabs in vacuum, at 0 K, with the film strained to the substrate. Indices are on the axes of each space group's standard setting. Each crystal was relaxed beforehand in r²SCAN+rVV10 in VASP. The learned potential PET-MAD ranked its faces and endings, and with D3 chose the arrangement, and but for magnetic metals and some other magnets set the film's thinning and inner displacements and each slab's far face, which DFT holds as they are. r²SCAN+rVV10 in our DFT code (PAW, 480 eV, dipole correction) relaxed up to 6 Å on each side of the interface, and the same atoms of each slab alone, for up to three pairs of endings. The values are those of the pair with the highest work of separation less the cost of its two cuts, which is the potential's less what the bare slabs gain in DFT. Band edges are those of the unstrained bulk crystals in HSE06, plus any spin–orbit shift from r²SCAN in VASP, lined up by the atoms' potentials in each slab's middle, and followed to the interface along any field there.", "check_against_measurements": {"summary": "The valence offsets were compared with published measurements on 103 pairs, whatever face was measured, and the conduction offsets on 40, many of them derived from measured gaps. They were 0.91 and 0.93 eV off (root mean square). Half of the valence offsets were within 0.38 eV, but 19 missed by over 1 eV, and the worst by 3.9 eV. Sorted afterwards, those with a face that is said to be made neutral by a partly filled plane, or with a warning of a field, did no better than predicting no change, and those with a gap of over 6 eV were about 1.2 eV off. The work and the dipole are unchecked. About a fifth of the library was added after this comparison: most of its magnets, ordered alloys and semimetals, every crystal of over 24 atoms, and those with Pr, Nd or a noble gas.", "properties": {"valence offset": {"bar": "missed, with a mean error in a change of 0.92 eV, against a bar of 0.35 and 1.76 for predicting no change", "least_change_taken_as_resolved": "0.95 eV"}, "conduction offset": {"bar": "missed, with a mean error in a change of 0.70 eV, against a bar of 0.35 and 1.42 for predicting no change", "least_change_taken_as_resolved": "0.95 eV"}}}, "warnings": ["Only those faces of In₄Se₃ that have small cells were tried, so it may have one of lower energy.", "Nothing tests how far the two crystals would react in time, or whether this interface could be grown. Other faces, endings or oxygen contents can give very different values."], "caution": "Some of these results are doubtful; see the notes after them.", "substrate": {"formula": "SrTiO3", "space_group": "Pm-3m", "lattice_lengths_A": [3.902, 3.902, 3.902], "face": "(100)", "cells_in_the_ending": 1, "outer_planes_before_relaxing": "SrO, TiO₂ at 2.0 Å", "on_the_relaxed_bare_face": "each element's outermost atom lies at a depth of 0.0 Å for O, 0.2 Å for Sr and 1.9 Å for Ti", "hse06_gap_eV": 3.34, "r2scan_rvv10_gap_without_spin_orbit_coupling_eV": 2.27, "spin_orbit_coupling_included": true, "bare_ionisation_energy_eV": 4.6, "bare_electron_affinity_eV": 1.27}, "film": {"formula": "In4Se3", "space_group": "Pnnm", "lattice_lengths_A": [12.372, 15.444, 4.085], "face": "(100)", "cells_in_the_ending": 1, "outer_planes_before_relaxing": "In, In at 1.6 Å, In₂Se₃ at 2.2 Å", "on_the_relaxed_bare_face": "each element's outermost atom lies at a depth of 0.0 Å for In and 1.8 Å for Se", "note": "The lattice lengths are the unstrained crystal's, and the bare levels the strained film's.", "hse06_gap_eV": 0.62, "r2scan_rvv10_gap_without_spin_orbit_coupling_eV": 0.45, "spin_orbit_coupling_included": true, "bare_ionisation_energy_eV": 4.57, "bare_electron_affinity_eV": 3.94}, "fit": "1 cell of In₄Se₃(100) on 4 of SrTiO₃(100), with [001] along [010], in 60.9 Å² and 156 atoms; the film is strained by +1.1% and −4.5% in the plane and +1.0% along its normal", "values": {"valence_offset_eV": 2.08, "conduction_offset_eV": -0.63, "work_of_separation_J_per_m2": 0.9, "shortest_distance_across_A": 2.11, "interface_dipole_eV": 2.04, "alignment": "straddling (type I), with the lower conduction edge in In₄Se₃ and the higher valence edge in In₄Se₃"}, "standard_errors": {"work_of_separation_J_per_m2": 0.04, "valence_offset_eV": 0.21, "conduction_offset_eV": 0.21, "interface_dipole_eV": 1.06, "shortest_distance_across_A": 0.08}, "definitions": {"valence_offset_eV": "The film's valence edge less the substrate's.", "conduction_offset_eV": "The film's conduction edge less the substrate's.", "work_of_separation_J_per_m2": "The energy to part the interface into two relaxed slabs, with the film still strained.", "shortest_distance_across_A": "The shortest distance between an atom of the substrate and one of the film.", "interface_dipole_eV": "How far joining raises the film's levels against the substrate's, from where a common vacuum level puts them.", "standard_errors": "Rough allowances for tied endings, a field in a slab, charge in r²SCAN's bands or a semimetal's gap on the k-mesh. They aren't statistical, and leave out the method's own error."}, "search": ["the learned potential PET-MAD, with D3's dispersion, relaxed 48 placings of 6 pairs of endings, and has a work of separation of 0.91 J/m² for this one", "SrTiO₃ ends, before relaxing and in one cell of its face, in SrO, TiO₂ at 2.0 Å", "In₄Se₃ ends, before relaxing and in one cell of its face, in In, In at 1.6 Å, In₂Se₃ at 2.2 Å"], "other_endings": ["in the same DFT with In₄Se₃ ending in In₂Se₃, In at 0.7 Å, In at 1.7 Å, In at 2.3 Å, which ranks 0.05 J/m² behind: valence offset +2.38 eV, conduction offset −0.34 eV, dipole +3.33 eV and work of separation 0.87 J/m², with a bare ionisation energy of 5.56 eV for In₄Se₃ and In–O nearest across (its joined cell's furthest atom, of In, moved 0.57 Å)", "in the same DFT with SrTiO₃ ending in TiO₂, SrO at 2.0 Å, which ranks 0.08 J/m² behind: valence offset +2.51 eV, conduction offset −0.20 eV, dipole −0.09 eV and work of separation 0.82 J/m², with a bare ionisation energy of 7.16 eV for SrTiO₃ and In–O nearest across (its joined cell's furthest atom, of In, moved 0.95 Å; less sure, for a field in a slab)", "another pair of endings ties with the first, in this ranking or in the potential's alone, so its values could have come first"], "bonding": "shortest distance across 2.11 Å (In–O, the film's atom first); contacts within 1.17 times their covalent radii and 0.7 Å of both atoms' shortest: In–O 1.6 per nm² at 2.11 Å, Se–Sr 4.9 per nm² at 3.23–3.57 Å", "structure": {"cell_A": [[3.902, 0.0, 0.0], [0.0, 15.608, 0.0], [0.0, 0.0, 57.6]], "symbols": "Ti O O Sr O Ti O O Sr O Ti O O Sr O Ti O O Sr O Ti O O Sr O Ti O O Sr O Ti O O Sr O Ti O O Sr O Ti O O Sr O Ti O O Sr O Ti O O Sr O Ti O O Sr O Ti O O Sr O Ti O O Sr O Ti O O Sr O Ti O O Sr O Ti O O Sr O Ti O O Sr O Ti O O Sr O Ti O O Sr O In In Se In Se Se In In Se Se In Se In In In In Se In Se Se In In Se Se In Se In In In In Se In Se Se In In Se Se In Se In In In In Se In Se Se In In Se Se In Se In In", "substrate_atoms": 100, "positions_from_the_learned_potential_A": [[1.89, 1.9, 6.87], [0.05, 1.98, 6.78], [1.99, 0.03, 6.77], [3.87, 15.59, 8.61], [1.97, 1.96, 8.71], [1.91, 1.95, 10.67], [0.02, 1.95, 10.66], [1.98, 0.0, 10.66], [0.0, 0.0, 12.6], [1.95, 1.95, 12.6], [1.95, 1.95, 14.55], [0.0, 1.95, 14.55], [1.95, 0.0, 14.55], [0.0, 0.0, 16.5], [1.95, 1.95, 16.5], [1.95, 1.95, 18.45], [0.0, 1.95, 18.45], [1.95, 0.0, 18.45], [3.89, 0.06, 20.36], [1.96, 1.92, 20.38], [1.94, 2.0, 22.38], [0.01, 1.95, 22.33], [1.96, 15.58, 22.37], [3.89, 0.05, 24.08], [1.96, 1.96, 24.28], [1.89, 5.81, 6.87], [0.05, 5.88, 6.78], [1.99, 3.94, 6.77], [3.87, 3.89, 8.61], [1.97, 5.86, 8.71], [1.91, 5.85, 10.67], [0.02, 5.85, 10.66], [1.98, 3.9, 10.66], [0.0, 3.9, 12.6], [1.95, 5.85, 12.6], [1.95, 5.85, 14.55], [0.0, 5.85, 14.55], [1.95, 3.9, 14.55], [0.0, 3.9, 16.5], [1.95, 5.85, 16.5], [1.95, 5.85, 18.45], [0.0, 5.85, 18.45], [1.95, 3.9, 18.45], [0.0, 3.93, 20.35], [1.95, 5.86, 20.38], [1.96, 5.88, 22.4], [0.0, 5.87, 22.35], [1.95, 3.9, 22.31], [0.0, 3.96, 24.16], [1.95, 5.79, 24.27], [1.89, 9.71, 6.87], [0.05, 9.78, 6.78], [1.99, 7.84, 6.77], [3.87, 7.79, 8.61], [1.97, 9.76, 8.71], [1.91, 9.75, 10.67], [0.02, 9.76, 10.66], [1.98, 7.8, 10.66], [0.0, 7.8, 12.6], [1.95, 9.76, 12.6], [1.95, 9.76, 14.55], [0.0, 9.76, 14.55], [1.95, 7.8, 14.55], [0.0, 7.8, 16.5], [1.95, 9.76, 16.5], [1.95, 9.76, 18.45], [0.0, 9.76, 18.45], [1.95, 7.8, 18.45], [3.9, 7.8, 20.36], [1.95, 9.77, 20.38], [1.95, 9.74, 22.4], [0.0, 9.76, 22.34], [1.95, 7.81, 22.37], [0.01, 7.84, 24.23], [1.95, 9.77, 24.27], [1.89, 13.61, 6.87], [0.05, 13.69, 6.78], [1.99, 11.74, 6.77], [3.87, 11.69, 8.61], [1.97, 13.66, 8.71], [1.91, 13.65, 10.67], [0.02, 13.66, 10.66], [1.98, 11.71, 10.66], [0.0, 11.71, 12.6], [1.95, 13.66, 12.6], [1.95, 13.66, 14.55], [0.0, 13.66, 14.55], [1.95, 11.71, 14.55], [0.0, 11.71, 16.5], [1.95, 13.66, 16.5], [1.95, 13.66, 18.45], [0.0, 13.66, 18.45], [1.95, 11.71, 18.45], [3.9, 11.66, 20.36], [1.95, 13.65, 20.43], [1.94, 13.66, 22.32], [0.01, 13.65, 22.41], [1.96, 11.72, 22.37], [3.9, 11.63, 24.11], [1.96, 13.67, 24.42], [1.95, 2.24, 50.83], [1.94, 9.16, 49.22], [3.89, 12.52, 48.97], [1.94, 14.45, 48.65], [3.88, 6.61, 48.81], [3.89, 0.77, 48.94], [1.93, 4.62, 48.84], [3.88, 12.51, 46.32], [1.94, 9.17, 46.29], [1.93, 14.34, 45.99], [3.88, 7.39, 46.23], [1.94, 3.78, 46.18], [3.89, 1.4, 45.89], [3.89, 5.07, 44.72], [3.9, 10.91, 44.08], [0.0, 14.68, 43.09], [1.95, 12.27, 42.65], [3.9, 8.58, 42.6], [1.95, 1.72, 42.51], [1.95, 6.84, 42.44], [0.0, 3.55, 42.39], [1.95, 11.35, 40.17], [3.9, 14.65, 40.12], [3.9, 9.52, 40.05], [1.95, 0.77, 39.96], [3.9, 4.47, 39.91], [1.95, 6.89, 39.47], [1.95, 3.1, 38.48], [1.94, 12.87, 37.83], [1.94, 9.09, 36.83], [3.9, 11.5, 36.4], [1.95, 15.2, 36.35], [3.9, 6.45, 36.26], [3.9, 1.32, 36.21], [1.94, 4.62, 36.14], [3.9, 12.43, 33.92], [1.95, 9.12, 33.86], [1.95, 14.26, 33.81], [3.9, 7.39, 33.72], [1.95, 3.7, 33.66], [3.9, 1.28, 33.23], [3.89, 5.07, 32.23], [3.9, 10.91, 31.59], [3.9, 14.97, 30.44], [1.95, 12.25, 30.21], [3.9, 8.54, 30.13], [1.94, 1.75, 30.0], [1.95, 6.81, 30.05], [3.9, 3.56, 29.93], [1.95, 11.16, 27.82], [3.9, 15.15, 27.24], [3.9, 9.45, 27.48], [1.95, 2.06, 26.96], [3.9, 4.42, 27.39], [1.95, 6.51, 27.14], [1.95, 13.56, 26.51]], "relaxed_positions_A": [[1.89, 1.9, 6.87], [0.05, 1.98, 6.78], [1.99, 0.03, 6.77], [3.87, 15.59, 8.61], [1.97, 1.96, 8.71], [1.91, 1.95, 10.67], [0.02, 1.95, 10.66], [1.98, 0.0, 10.66], [0.0, 0.0, 12.6], [1.95, 1.95, 12.6], [1.95, 1.95, 14.55], [0.0, 1.95, 14.55], [1.95, 0.0, 14.55], [0.0, 0.0, 16.5], [1.95, 1.95, 16.5], [1.95, 1.95, 18.45], [0.0, 1.95, 18.45], [1.95, 0.0, 18.45], [3.9, 0.05, 20.36], [1.95, 1.92, 20.38], [1.95, 1.99, 22.37], [0.0, 1.95, 22.33], [1.95, 15.59, 22.37], [3.9, 0.05, 24.11], [1.95, 1.98, 24.28], [1.89, 5.81, 6.87], [0.05, 5.88, 6.78], [1.99, 3.94, 6.77], [3.87, 3.89, 8.61], [1.97, 5.86, 8.71], [1.91, 5.85, 10.67], [0.02, 5.85, 10.66], [1.98, 3.9, 10.66], [0.0, 3.9, 12.6], [1.95, 5.85, 12.6], [1.95, 5.85, 14.55], [0.0, 5.85, 14.55], [1.95, 3.9, 14.55], [0.0, 3.9, 16.5], [1.95, 5.85, 16.5], [1.95, 5.85, 18.45], [0.0, 5.85, 18.45], [1.95, 3.9, 18.45], [-0.0, 3.93, 20.36], [1.95, 5.87, 20.38], [1.95, 5.87, 22.41], [0.0, 5.87, 22.35], [1.95, 3.9, 22.3], [-0.0, 3.95, 24.16], [1.95, 5.77, 24.28], [1.89, 9.71, 6.87], [0.05, 9.78, 6.78], [1.99, 7.84, 6.77], [3.87, 7.79, 8.61], [1.97, 9.76, 8.71], [1.91, 9.75, 10.67], [0.02, 9.76, 10.66], [1.98, 7.8, 10.66], [0.0, 7.8, 12.6], [1.95, 9.76, 12.6], [1.95, 9.76, 14.55], [0.0, 9.76, 14.55], [1.95, 7.8, 14.55], [0.0, 7.8, 16.5], [1.95, 9.76, 16.5], [1.95, 9.76, 18.45], [0.0, 9.76, 18.45], [1.95, 7.8, 18.45], [3.9, 7.79, 20.37], [1.95, 9.77, 20.38], [1.95, 9.73, 22.4], [-0.0, 9.76, 22.34], [1.95, 7.81, 22.38], [-0.0, 7.85, 24.25], [1.95, 9.79, 24.27], [1.89, 13.61, 6.87], [0.05, 13.69, 6.78], [1.99, 11.74, 6.77], [3.87, 11.69, 8.61], [1.97, 13.66, 8.71], [1.91, 13.65, 10.67], [0.02, 13.66, 10.66], [1.98, 11.71, 10.66], [0.0, 11.71, 12.6], [1.95, 13.66, 12.6], [1.95, 13.66, 14.55], [0.0, 13.66, 14.55], [1.95, 11.71, 14.55], [0.0, 11.71, 16.5], [1.95, 13.66, 16.5], [1.95, 13.66, 18.45], [0.0, 13.66, 18.45], [1.95, 11.71, 18.45], [3.9, 11.66, 20.37], [1.95, 13.66, 20.43], [1.95, 13.66, 22.33], [0.0, 13.65, 22.41], [1.95, 11.73, 22.37], [3.9, 11.62, 24.12], [1.95, 13.68, 24.41], [1.95, 2.25, 50.8], [1.94, 9.17, 49.19], [3.89, 12.54, 48.93], [1.94, 14.46, 48.62], [3.88, 6.62, 48.77], [3.89, 0.78, 48.91], [1.93, 4.63, 48.8], [3.88, 12.52, 46.29], [1.94, 9.18, 46.26], [1.93, 14.35, 45.96], [3.88, 7.4, 46.2], [1.94, 3.79, 46.15], [3.89, 1.41, 45.86], [3.89, 5.08, 44.69], [3.9, 10.92, 44.05], [0.0, 14.69, 43.06], [1.95, 12.28, 42.62], [3.9, 8.59, 42.57], [1.95, 1.73, 42.48], [1.95, 6.86, 42.41], [0.0, 3.56, 42.36], [1.95, 11.36, 40.14], [3.9, 14.67, 40.08], [3.9, 9.53, 40.02], [1.95, 0.79, 39.93], [3.9, 4.48, 39.87], [1.95, 6.9, 39.43], [1.95, 3.11, 38.45], [1.94, 12.88, 37.8], [1.94, 9.1, 36.8], [3.9, 11.51, 36.37], [1.95, 15.21, 36.32], [3.9, 6.46, 36.23], [3.9, 1.33, 36.17], [1.94, 4.63, 36.1], [3.9, 12.44, 33.89], [1.95, 9.13, 33.83], [1.95, 14.27, 33.78], [3.9, 7.4, 33.68], [1.95, 3.71, 33.63], [3.9, 1.29, 33.2], [3.89, 5.08, 32.2], [3.9, 10.92, 31.56], [3.9, 14.89, 30.51], [1.95, 12.23, 30.14], [3.9, 8.52, 30.13], [1.95, 1.7, 29.95], [1.95, 6.79, 30.0], [3.9, 3.49, 29.93], [1.95, 11.09, 27.76], [3.9, 15.07, 27.28], [3.9, 9.38, 27.48], [1.95, 2.04, 26.87], [3.9, 4.39, 27.39], [1.95, 6.45, 27.07], [1.95, 13.53, 26.51]], "largest_force_eV_per_A": 0.011}, "notes_on_the_results": {"warnings": ["The joined cell has rearranged, moving an atom of In in In₄Se₃ by 1.4 Å, and another search could end elsewhere."]}, "run_times": ["structure search with the learned potential PET-MAD and D3 (156 atoms): 505 s on 16 vCPUs (AMD EPYC).", "r²SCAN+rVV10 potentials and edges of a bulk crystal in our DFT code, 2 runs (5 to 28 atoms): 4 to 11 s each on 16 vCPUs (AMD EPYC).", "HSE06 band edges of a bulk crystal in our DFT code (5 atoms): 5 s on 16 vCPUs (Intel Xeon).", "HSE06 band edges of a bulk crystal in our DFT code (28 atoms): 13 s on 60 vCPUs (AMD EPYC).", "r²SCAN+rVV10 relaxation of a slab in our DFT code, 7 runs (56 to 156 atoms): 75 to 1,802 s each on 16 vCPUs (AMD EPYC, Intel Xeon).", "r²SCAN+rVV10 single point of a slab in our DFT code, 7 runs (56 to 156 atoms): 52 to 886 s each on 16 vCPUs (AMD EPYC, Intel Xeon)."]}